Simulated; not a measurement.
{"formula": "Cs3Ag3Ta2S8", "space_group": "C2", "property": "effective masses", "method": {"name": "r²SCAN+rVV10 without spin–orbit coupling or phonons, as the bare bands' conductivity masses, averaged over each edge's carriers at 300 K", "program": "The DFT code and BoltzTraP2 26.3.1", "known_error": "In our tests against HSE06 with spin–orbit coupling, r²SCAN's mean masses were 8% off for the electrons of 12 semiconductors and 13% off for the holes of nine, which were mostly too light."}, "notes": ["A carrier's mass is the harmonic mean over directions.", "The distance to the next band is the least at one k-point, among the states within 0.1 eV of the edge.", "Coordinates of k are in the reciprocal axes of the conventional cell.", "The remaining notes are on the crystal's structure and ground state.", "r²SCAN+rVV10 puts Cu's and Ag's filled d levels too high, so such a compound's gap is typically 0.6 to 1.1 eV too narrow, and can close."], "values": {"electron_mass_mₑ": 1.4, "electron_masses_by_direction_mₑ": {"along b": 1.1, "at 14° from a": 1.3, "at 14° from the normal to the ab plane": 2.3}, "electron_density_of_states_mass_mₑ": 1.3, "effective_density_of_conduction_states_at_300_K_per_cm3": 3.7e+19, "conduction_bottom_at": "zone-boundary point k = (0, 0, 0.5)", "distance_to_the_next_conduction_band_eV": 0.2, "hole_mass_mₑ": 2.2, "hole_masses_by_direction_mₑ": {"along b": 0.79, "at 12° from the normal to the bc plane": 21, "at 12° from c": 30}, "hole_density_of_states_mass_mₑ": 4.7, "effective_density_of_valence_states_at_300_K_per_cm3": 2.6e+20, "valence_top_at": "zone-boundary point k = (0.5, 0.5, 0)", "distance_to_the_next_valence_band_eV": 0.12}, "structure": {"cell": {"a": 21.085, "b": 5.956, "c": 7.547, "beta": 95.81}, "sites": [["Cs", "2a", 0, 0, 0], ["Cs", "4c", 0.1768, 0.5526, 0.1881], ["Ag", "2b", 0, 0.2816, 0.5], ["Ag", "4c", 0.1308, 0.7861, 0.6695], ["Ta", "4c", 0.1322, 0.2847, 0.6882], ["S", "4c", 0.0488, 0.5021, 0.7714], ["S", "4c", 0.1016, 0.0806, 0.4313], ["S", "4c", 0.1632, 0.0572, 0.9238], ["S", "4c", 0.2175, 0.4996, 0.6418]], "relaxed_in": "r²SCAN+rVV10", "starting_structure": "a guess, made by putting other elements into another crystal's structure, and relaxing or resizing it with learned potentials"}, "ground_state": {"method": "r²SCAN+rVV10", "program": "dft", "energy_above_hull_meV_per_atom": 0, "magnetic_order": "none"}, "run_times": {"this_property": ["r²SCAN+rVV10 single point with band energies, 5 runs (16 atoms, 25 k-points): from 17 s (bands at 39 k-points) to 93 s (bands at 320 k-points) on 16 vCPUs (Intel Xeon), summing to 4.9 min.", "BoltzTraP2, band interpolation and Boltzmann transport (16 atoms, 7 bands, 519 irreducible k-points): 3 s on 4 vCPUs (AMD EPYC).", "Together these used 78 vCPU-minutes."]}}